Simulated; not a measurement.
{"capacitor": "A film of polar (Pca2₁) Hf₀.₅Zr₀.₅O₂ (111), 6 cation planes thick, at the polar bulk's lattice, between Ru(0001) electrodes, polarised upwards, with one added H atom just above cation plane 1 (by its place in the cubic fluorite)", "model": "It's a periodic stack at 0 K, which starts as one domain with abrupt, coherent interfaces, though the search may move their outermost anions. One slab of the electrode joins the film's top to the next image's bottom, which shorts the capacitor. The cell's area is 45.3 Å², each plane has 4 of the film's cations, and the electrodes are strained onto it. The alloy is one ordered arrangement, with the same composition in every layer, so its gap can differ from a random alloy's. Unless a change is named, the film starts stoichiometric, with each face ending in a whole plane of O, one for each outermost cation. Its polar axis is at about 55° to its normal. Polarisation is counted from the cubic fluorite's, with every O kept between its two planes of cations.", "method": "Plane-wave PAW DFT in VASP 6.6.1 at 520 eV, with 4 irreducible k-points, Gaussian smearing of 0.15 eV and no spin. For each face the learned potential PET-MAD proposed structures, from a basin-hopping search of the registry and the outermost atoms' places, at one orientation of the electrode. Where it found several low ones, they were ranked by three DFT steps each, in a film of 4 cation planes whose middle was held as in the bulk. The whole stack's atoms and its third cell vector were then relaxed in r²SCAN+rVV10, with PET-MAD proposing the steps. Every other method is a single point on that structure. In that relaxed stack PET-MAD tried 24 places for the atom. After three DFT steps its best starts had 0.00 eV and 0.47 eV over the one that was relaxed in r²SCAN+rVV10, as a neutral cell. The defect repeats every 45 Å² (2.2×10¹⁴ cm⁻²), with its nearest image 7.1 Å away. A defect can trade electrons with the electrodes, and a charged one is then a sheet of charge, which can cost more than a dilute one would. The H comes from H₂ at 0 K, with no zero-point energy or correction of the molecule's binding. Where atoms took each other's sites, the defect is given where it ended. The bands' shifts are those of the electrostatic potential at the cations. A barrier is the distance from the Fermi level to the film's band edge, extrapolated to its outermost cations along the straight line of the electrostatic potential at its middle's atoms, whose slope is the field. In a polar (001) fluorite that line is fitted with a tail from each face, which falls to 31% a plane, so its field is the one that the middle would have without the faces' distortions. r²SCAN+rVV10's edges are those of a crystal that repeats the film's middle, on a Γ-centred mesh and without spin–orbit coupling. A layer's offset is null where it lacks a fifth or more of the bulk's anions.", "known_errors": "These energies have no measured values to be checked against. Faces of nearly the same energy can have very different barriers, and the search can miss a lower one. Between HfO₂, Hf₀.₅Zr₀.₅O₂ and ZrO₂ on one electrode, beyond the usual shift between those films, 30% of the barriers differed by over 0.25 eV (14% of their mean), and the worst by 2.5 eV, which can reverse the change on switching. So such a difference may come from the face that was found, and not from the film or electrode.", "numerical_checks": "The relaxation took 4 DFT points, and left a largest force of 0.029 eV/Å. A single point with spin ended with no moment over 0.05 µB.", "the_film's_bulk": {"lattice": "stress-free", "atoms_in_its_cell": 12, "that_cell's_r²SCAN+rVV10_edges_A": [5.245, 5.035, 5.057], "angles_deg": [90.0, 90.0, 90.0], "gaps_eV": {"r²SCAN+rVV10": 4.59, "PBEsol": 4.03, "LDA": 3.97, "RPBE": 4.14, "TASK": 5.33, "HSE06": 5.75}, "the_polar_phase's_r²SCAN+rVV10_polarisation_across_the_film_uC_per_cm2": 31.9, "its_PBEsol_optical_permittivity": 5.31}, "the_electrodes": {"crystal": "hcp Ru", "face": "Ru(0001)", "r²SCAN+rVV10_bulk_a_b_c_A": [2.699, 2.699, 4.255], "principal_strains_to_fit_the_film_percent": [2.6, -0.1], "atomic_planes": 6, "atoms_in_its_first_plane": {"Ru": 7}}, "energy_to_make_it_eV": {"r²SCAN+rVV10": 0.58, "PBEsol": 0.39, "LDA": 0.25, "RPBE": 0.72, "the_methods_agree_in_sign": "yes", "PBEsol_on_a_finer_k-mesh": 0.41}, "without_the_defect": {"outcome": "It stays polar, with 109% of the bulk's polarisation across its middle.", "r²SCAN+rVV10_barriers_at_the_bottom_and_top_eV": {"for_electrons": [1.82, 2.02], "for_holes": [2.77, 2.56]}, "r²SCAN+rVV10_upward_field_MV_per_cm": 1.4}, "r²SCAN+rVV10_surroundings": {"the_moved_or_added_atom": {"height_above_the_bottom_cation_plane_A": 1.68, "its_nearest_atoms_A": "O 1.01; O 1.59; O 2.21; Zr 2.30; Zr 2.40; Hf 2.63; O 2.73; O 2.85", "Bader_charge_e": 0.61}, "electrons_that_the_electrode's_own_atoms_gain_at_the_bottom_and_top_by_Bader": [0.25, 0.05], "cation_planes_from_the_bottom": {"height_A": [0.0, 3.1, 6.05, 9.0, 11.95, 14.87], "cations'_offset_above_their_layer's_anions_A": [0.06, 0.2, 0.19, 0.19, 0.19, 0.25], "that_offset_in_the_bulk_A": [0.17, 0.17, 0.17, 0.17, 0.17, 0.17], "states_at_the_Fermi_level_per_eV_and_cation": [0.084, 0.0042, 0.00022, 0.00037, 0.0068, 0.13], "cations'_mean_Bader_charge_e": [2.53, 2.66, 2.67, 2.67, 2.67, 2.51], "that_offset_without_the_defect_A": [0.16, 0.19, 0.18, 0.18, 0.18, 0.23], "the_defect's_shift_of_the_bands_against_the_Fermi_level_eV": [-0.16, -0.27, -0.21, -0.12, -0.06, 0.0]}}, "r²SCAN+rVV10_structure": {"formula": "O48Hf12Zr12Ru42H1", "cell_A": [[-3.486, 6.227, 0.0], [-7.27, 0.0, 0.0], [1.541, 1.375, 30.897]], "only_these_atoms_are_printed": "those within 4.5 Å of the defect", "atoms_x_y_z_A": "O -7.80 4.43 -0.87; O -1.01 1.67 -0.68; O -5.68 0.99 -0.68; O -3.28 4.19 -0.67; O -5.46 5.35 -0.37; Zr -5.13 3.15 -0.34; Hf -3.56 6.19 0.02; Zr -7.36 6.21 0.03; Hf -8.99 3.25 0.29; O -3.55 2.02 0.59; O -9.07 5.36 1.08; O -6.83 2.97 1.13; H -6.17 3.50 1.68; O -0.68 0.42 1.88; O -4.68 3.78 2.12; O -3.37 0.01 2.21; O -1.87 3.17 2.39; Hf -3.64 2.07 2.87; O -5.54 1.17 2.94; Zr -8.71 5.28 3.14; Zr -7.38 2.03 3.14; Hf -5.22 5.37 3.26; O -6.99 4.09 3.64; O -1.83 1.20 4.00; O -3.26 5.12 4.03; O -4.15 2.53 4.78; O -6.89 2.10 5.23; O -5.40 5.31 5.38; Hf -7.07 4.13 5.90"}, "run_times": ["r²SCAN+rVV10 relaxation of the film's bulk crystal in VASP (12 atoms): 830 s on 32 vCPUs (AMD EPYC).", "r²SCAN+rVV10, PBEsol, LDA, RPBE, TASK band edges of the film's bulk crystal in VASP (12 atoms): 117 s on 32 vCPUs (AMD EPYC).", "HSE06 band edges of the film's bulk crystal in VASP (12 atoms): 3,415 s on 32 vCPUs (AMD EPYC).", "r²SCAN+rVV10 Berry phases and PBEsol optical permittivity of the film's bulk crystal in VASP (12 atoms): 938 s on 32 vCPUs (AMD EPYC).", "r²SCAN+rVV10 relaxation of an electrode's bulk crystal in VASP (2 atoms): 217 s on 16 vCPUs (AMD EPYC).", "r²SCAN+rVV10 relaxation and single points of a molecule in VASP (2 atoms): 117 s on 16 vCPUs (AMD EPYC).", "search for an interface's structure with the learned potential PET-MAD, 2 runs (78 atoms): 348 to 415 s each on 32 vCPUs (AMD EPYC).", "first relaxation of a capacitor with the learned potential PET-MAD, 5 runs (90 to 114 atoms): 17 to 27 s each on 8 vCPUs (AMD EPYC, Intel Xeon).", "r²SCAN+rVV10 relaxation of a capacitor in VASP, with steps from PET-MAD, 7 runs (90 to 115 atoms): 1,007 to 2,524 s each on 32 vCPUs (AMD EPYC, Intel Xeon).", "search for a defect's site with the learned potential PET-MAD (114 atoms): 94 s on 32 vCPUs (Intel Xeon).", "r²SCAN+rVV10 single point of a capacitor in VASP, with Bader charges by critic2, 2 runs (114 to 115 atoms): 701 to 934 s each on 32 vCPUs (Intel Xeon).", "PBEsol, LDA, RPBE single points of a capacitor in VASP, 2 runs (114 to 115 atoms): 815 to 1,040 s each on 32 vCPUs (AMD EPYC).", "PBEsol single point of a capacitor in VASP, 2 runs (114 to 115 atoms): 857 to 1,480 s each on 32 vCPUs (AMD EPYC).", "r²SCAN+rVV10 single point of a capacitor with spin in VASP, 2 runs (114 to 115 atoms): 1,820 to 3,085 s each on 32 vCPUs (AMD EPYC, Intel Xeon).", "TASK single point of a capacitor in VASP (114 atoms): 727 s on 32 vCPUs (Intel Xeon).", "r²SCAN+rVV10 band edges and Berry phase of a crystal that repeats the film's middle in VASP (12 atoms): 73 s on 32 vCPUs (AMD EPYC)."]}